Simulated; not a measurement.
{"material": "P6₃/mmc MoSe₂(0001) on Cmcm InPO₄(001)", "family": "junctions of semiconductors and insulators", "design": {"substrate": "InPO4", "film": "MoSe2", "fit": 1}, "method": "One abrupt interface between two stoichiometric slabs in vacuum, at 0 K, with the film strained to the substrate. Indices are on the axes of each space group's standard setting. Each crystal was relaxed beforehand in r²SCAN+rVV10 in VASP. The learned potential PET-MAD ranked its faces and endings, and with D3 chose the arrangement, and but for magnetic metals and some other magnets set the film's thinning and inner displacements and each slab's far face, which DFT holds as they are. r²SCAN+rVV10 in our DFT code (PAW, 480 eV, dipole correction) relaxed up to 6 Å on each side of the interface, and the same atoms of each slab alone, for up to three pairs of endings. The values are those of the pair with the highest work of separation less the cost of its two cuts, which is the potential's less what the bare slabs gain in DFT. That pair's bare substrate is then looked up in a table, made once beforehand, of the slabs that this library's calculations relaxed for the same cut of that face. The lowest in the same cell and on the same k-mesh is taken, unless one on another mesh, or in a smaller cell that tiles this one, is clearly lower. Any with more paired anions is passed over. The table's slab is run as it stands, in this cell and on this k-mesh, and here it's 0.25 J/m² lower than the search's own. So the work of separation, the substrate's bare levels and the dipole are that slab's. The bare film is the search's own, and may not be its lowest. The film is then joined to that slab again, as it is wherever under 0.5 J/m² of work is left. On that build the new cell ends 0.11 J/m² below the first, so it's reported, and its positions from the learned potential are that placing's. The single points of both bare slabs are then that build's too, as are the bulk runs that line the slabs up. HSE06's edges are from an earlier build, and keep the places that they have there against the middle of r²SCAN+rVV10's gap. Band edges are those of the unstrained bulk crystals in HSE06, plus any spin–orbit shift, lined up by the atoms' potentials in each slab's middle, and followed to the interface along any field there. The spin–orbit shifts of InPO₄ and MoSe₂ are from r²SCAN in VASP.", "check_against_measurements": {"summary": "The valence offsets were compared with published measurements on 103 pairs, whatever face was measured, and the conduction offsets on 40, many of them derived from measured gaps. They were 0.91 and 0.93 eV off (root mean square). Half of the valence offsets were within 0.38 eV, but 19 missed by over 1 eV, and the worst by 3.9 eV. Sorted afterwards, those with a face that is said to be made neutral by a partly filled plane, or with a warning of a field, did no better than predicting no change, and those with a gap of over 6 eV were about 1.2 eV off. The work and the dipole are unchecked. About a fifth of the library was added after this comparison: most of its magnets, ordered alloys and semimetals, every crystal of over 24 atoms, and those with Pr, Nd or a noble gas.", "properties": {"valence offset": {"bar": "missed, with a mean error in a change of 0.92 eV, against a bar of 0.35 and 1.76 for predicting no change", "least_change_taken_as_resolved": "0.95 eV"}, "conduction offset": {"bar": "missed, with a mean error in a change of 0.70 eV, against a bar of 0.35 and 1.42 for predicting no change", "least_change_taken_as_resolved": "0.95 eV"}}}, "warnings": ["Nothing tests how far the two crystals would react in time, or whether this interface could be grown. Other faces, endings or oxygen contents can give very different values."], "caution": "Some of these results are doubtful; see the notes after them.", "substrate": {"formula": "InPO4", "space_group": "Cmcm", "lattice_lengths_A": [5.329, 7.944, 6.783], "face": "(001)", "cells_in_the_ending": 2, "outer_planes_before_relaxing": "In, O₂ at 0.4 Å, P₂O₄ at 1.7 Å, O₂ at 3.0 Å", "on_the_relaxed_bare_face": "each element's outermost atom lies at a depth of 0.0 Å for O, 0.8 Å for In and 1.0 Å for P", "hse06_gap_eV": 4.53, "r2scan_rvv10_gap_without_spin_orbit_coupling_eV": 3.34, "spin_orbit_coupling_included": true, "bare_ionisation_energy_eV": 8.61, "bare_electron_affinity_eV": 4.08}, "film": {"formula": "MoSe2", "space_group": "P6_3/mmc", "lattice_lengths_A": [3.31, 3.31, 13.126], "face": "(0001)", "cells_in_the_ending": 1, "outer_planes_before_relaxing": "Se, Mo at 1.7 Å", "on_the_relaxed_bare_face": "each element's outermost atom lies at a depth of 0.0 Å for Se and 1.7 Å for Mo", "note": "The lattice lengths are the unstrained crystal's, and the bare levels the strained film's.", "hse06_gap_eV": 1.39, "r2scan_rvv10_gap_without_spin_orbit_coupling_eV": 1.0, "spin_orbit_coupling_included": true, "bare_ionisation_energy_eV": 5.36, "bare_electron_affinity_eV": 3.97}, "fit": "9 cells of MoSe₂(0001) on 4 of InPO₄(001), with [5-4-10] along [310], in 84.7 Å² and 252 atoms; the film is strained by +3.8% and −4.5% in the plane and +0.7% along its normal", "values": {"valence_offset_eV": 2.05, "conduction_offset_eV": -1.09, "work_of_separation_J_per_m2": 0.36, "shortest_distance_across_A": 2.8, "interface_dipole_eV": -1.2, "alignment": "straddling (type I), with the lower conduction edge in MoSe₂ and the higher valence edge in MoSe₂"}, "standard_errors": {}, "definitions": {"valence_offset_eV": "The film's valence edge less the substrate's.", "conduction_offset_eV": "The film's conduction edge less the substrate's.", "work_of_separation_J_per_m2": "The energy to part the interface into two relaxed slabs, with the film still strained.", "shortest_distance_across_A": "The shortest distance between an atom of the substrate and one of the film.", "interface_dipole_eV": "How far joining raises the film's levels against the substrate's, from where a common vacuum level puts them."}, "search": ["the learned potential PET-MAD, with D3's dispersion, relaxed 32 placings, and has a work of separation of 0.58 J/m² for the first joined cell, against its own bare slabs", "InPO₄(001) is made neutral by a partly filled outer plane, and ends, before relaxing and in 2 cells of its face, in In, O₂ at 0.4 Å, P₂O₄ at 1.7 Å, O₂ at 3.0 Å", "MoSe₂ ends, before relaxing and in one cell of its face, in Se, Mo at 1.7 Å"], "other_endings": [], "bonding": "shortest distance across 2.80 Å (Se–In, the film's atom first); contacts within 1.17 times their covalent radii and 0.7 Å of both atoms' shortest: Se–In 1.2 per nm² at 2.80 Å", "structure": {"cell_A": [[1.154, 8.851, 0.0], [-9.566, 0.0, 0.0], [0.0, 0.0, 60.48]], "symbols": "In O O P O O P O O O O In In O O P O O P O O O O In In O O P O O P O O O O In In O O P O O P O O O O In In O O P O O P O O O O In In O O P O O P O O O O In In O O P O O P O O O O In In O O P O O P O O O O In In O O P O O P O O O O In In O O P O O P O O O O In In O O P O O P O O O O In In O O P O O P O O O O In Se Mo Se Se Mo Se Se Mo Se Se Mo Se Se Mo Se Se Mo Se Se Mo Se Se Mo Se Se Mo Se Se Mo Se Se Mo Se Se Mo Se Se Mo Se Se Mo Se Se Mo Se Se Mo Se Se Mo Se Se Mo Se Se Mo Se Se Mo Se Se Mo Se Se Mo Se Se Mo Se Se Mo Se Se Mo Se Se Mo Se Se Mo Se Se Mo Se Se Mo Se Se Mo Se Se Mo Se Se Mo Se Se Mo Se Se Mo Se Se Mo Se Se Mo Se", "substrate_atoms": 144, "positions_from_the_learned_potential_A": [[-3.95, 8.49, 7.81], [-3.62, 6.48, 7.6], [-1.78, 1.02, 7.57], [0.56, 6.06, 9.03], [0.13, 7.51, 9.53], [-0.65, 5.18, 8.9], [-2.41, 1.52, 8.93], [-2.67, 3.0, 8.93], [-3.77, 0.69, 9.01], [-3.22, 5.6, 10.04], [-1.58, 1.17, 10.15], [-3.68, 8.84, 10.93], [-1.79, 4.24, 10.49], [-1.94, 7.79, 11.23], [-0.09, 3.3, 11.16], [-1.3, 7.24, 12.49], [-1.28, 5.69, 12.42], [0.18, 7.78, 12.53], [-4.24, 2.88, 12.47], [-4.22, 1.3, 12.49], [-2.77, 3.41, 12.43], [-1.93, 7.71, 13.77], [-0.12, 3.29, 13.77], [-4.78, 0.0, 14.18], [-1.81, 4.43, 14.18], [-3.51, 5.56, 14.58], [-1.7, 1.14, 14.58], [0.62, 6.0, 15.88], [0.57, 7.56, 15.88], [-0.84, 5.45, 15.88], [-2.35, 1.58, 15.88], [-2.39, 3.14, 15.88], [-3.81, 1.02, 15.88], [-3.51, 5.56, 17.17], [-1.7, 1.14, 17.17], [-4.78, 0.0, 17.57], [-1.81, 4.43, 17.57], [-1.93, 7.71, 17.98], [-0.12, 3.29, 17.98], [-1.28, 7.28, 19.27], [-1.23, 5.71, 19.27], [0.18, 7.83, 19.27], [-4.25, 2.85, 19.27], [-4.2, 1.29, 19.27], [-2.78, 3.4, 19.27], [-1.93, 7.71, 20.56], [-0.12, 3.29, 20.56], [-4.78, 0.0, 20.96], [-1.81, 4.43, 20.96], [-3.51, 5.56, 21.37], [-1.7, 1.14, 21.37], [0.64, 6.07, 22.65], [0.53, 7.59, 22.65], [-0.8, 5.41, 22.63], [-2.42, 1.59, 22.61], [-2.44, 3.16, 22.58], [-3.89, 1.08, 22.64], [-3.43, 5.57, 23.95], [-1.84, 1.24, 23.97], [-4.83, 0.6, 24.71], [-1.65, 4.27, 24.2], [-2.25, 8.0, 24.68], [0.01, 3.1, 24.71], [-1.43, 7.39, 25.79], [-0.92, 5.98, 25.31], [-0.12, 8.11, 26.12], [-4.08, 3.08, 26.11], [-4.03, 1.6, 26.45], [-2.67, 3.77, 25.93], [-2.34, 7.05, 27.0], [0.06, 4.07, 27.09], [-3.81, 5.82, 26.25], [0.84, 8.49, 7.81], [-8.41, 6.48, 7.6], [-6.56, 1.02, 7.57], [-4.23, 6.06, 9.03], [-4.65, 7.51, 9.53], [-5.43, 5.18, 8.9], [-7.2, 1.52, 8.93], [-7.46, 3.0, 8.93], [-8.55, 0.69, 9.01], [-8.0, 5.6, 10.04], [-6.36, 1.17, 10.15], [1.1, 8.84, 10.93], [-6.57, 4.24, 10.49], [-6.72, 7.79, 11.23], [-4.88, 3.3, 11.16], [-6.08, 7.24, 12.49], [-6.06, 5.69, 12.42], [-4.6, 7.78, 12.53], [-9.02, 2.88, 12.47], [-9.0, 1.3, 12.49], [-7.56, 3.41, 12.43], [-6.72, 7.71, 13.77], [-4.9, 3.29, 13.77], [0.0, 0.0, 14.18], [-6.6, 4.43, 14.18], [-8.29, 5.56, 14.58], [-6.48, 1.14, 14.58], [-4.16, 6.0, 15.88], [-4.21, 7.56, 15.88], [-5.63, 5.45, 15.88], [-7.13, 1.58, 15.88], [-7.18, 3.14, 15.88], [-8.6, 1.02, 15.88], [-8.29, 5.56, 17.17], [-6.48, 1.14, 17.17], [0.0, 0.0, 17.57], [-6.6, 4.43, 17.57], [-6.72, 7.71, 17.98], [-4.9, 3.29, 17.98], [-6.06, 7.28, 19.27], [-6.02, 5.71, 19.27], [-4.6, 7.83, 19.27], [-9.03, 2.85, 19.27], [-8.99, 1.29, 19.27], [-7.57, 3.4, 19.27], [-6.72, 7.71, 20.56], [-4.9, 3.29, 20.56], [0.0, 0.0, 20.96], [-6.6, 4.43, 20.96], [-8.29, 5.56, 21.37], [-6.48, 1.14, 21.37], [-4.15, 6.07, 22.65], [-4.25, 7.59, 22.65], [-5.58, 5.41, 22.63], [-7.21, 1.58, 22.61], [-7.22, 3.16, 22.58], [-8.67, 1.08, 22.64], [-8.21, 5.57, 23.95], [-6.62, 1.24, 23.97], [-0.05, 0.6, 24.71], [-6.43, 4.27, 24.2], [-7.03, 8.0, 24.68], [-4.77, 3.1, 24.71], [-6.21, 7.39, 25.79], [-5.7, 5.98, 25.31], [-4.9, 8.11, 26.12], [-8.86, 3.08, 26.11], [-8.82, 1.6, 26.45], [-7.46, 3.77, 25.93], [-7.12, 7.05, 27.0], [-4.72, 4.08, 27.09], [-8.59, 5.82, 26.25], [-3.77, 6.65, 52.91], [-5.33, 5.64, 51.25], [-3.77, 6.65, 49.6], [-5.29, 5.63, 46.27], [-3.72, 6.63, 44.61], [-5.29, 5.63, 42.95], [-3.74, 6.63, 39.67], [-5.3, 5.62, 38.01], [-3.74, 6.63, 36.35], [-5.26, 5.6, 33.05], [-3.69, 6.6, 31.39], [-5.26, 5.6, 29.73], [-0.58, 6.65, 52.91], [-2.14, 5.64, 51.25], [-0.58, 6.65, 49.6], [-2.1, 5.63, 46.27], [-0.54, 6.63, 44.61], [-2.1, 5.63, 42.95], [-0.55, 6.63, 39.67], [-2.11, 5.62, 38.01], [-0.55, 6.63, 36.35], [-2.07, 5.6, 33.05], [-0.5, 6.6, 31.39], [-2.07, 5.6, 29.73], [-2.03, 3.7, 52.91], [-3.59, 2.69, 51.25], [-2.03, 3.7, 49.6], [-3.55, 2.68, 46.27], [-1.98, 3.68, 44.61], [-3.55, 2.68, 42.95], [-1.99, 3.68, 39.67], [-3.56, 2.67, 38.01], [-1.99, 3.68, 36.35], [-3.52, 2.65, 33.05], [-1.95, 3.65, 31.39], [-3.51, 2.65, 29.73], [-3.48, 0.75, 52.91], [-3.88, 8.59, 51.25], [-3.47, 0.75, 49.6], [-3.84, 8.58, 46.27], [-3.43, 0.73, 44.61], [-3.84, 8.58, 42.95], [-3.44, 0.73, 39.67], [-3.85, 8.58, 38.01], [-3.44, 0.73, 36.35], [-3.81, 8.55, 33.05], [-3.4, 0.7, 31.39], [-3.81, 8.55, 29.73], [-6.96, 6.65, 52.91], [-8.52, 5.64, 51.25], [-6.96, 6.65, 49.6], [-8.48, 5.63, 46.27], [-6.91, 6.63, 44.61], [-8.48, 5.63, 42.95], [-6.92, 6.63, 39.67], [-8.49, 5.62, 38.01], [-6.92, 6.63, 36.35], [-8.44, 5.6, 33.05], [-6.88, 6.6, 31.39], [-8.44, 5.6, 29.73], [-8.41, 3.7, 52.91], [-0.4, 2.69, 51.25], [-8.4, 3.7, 49.6], [-0.36, 2.68, 46.27], [-8.36, 3.68, 44.61], [-0.36, 2.68, 42.95], [-8.37, 3.68, 39.67], [-0.37, 2.67, 38.01], [-8.37, 3.68, 36.35], [-0.33, 2.65, 33.05], [-8.33, 3.65, 31.39], [-0.33, 2.65, 29.73], [-0.29, 0.75, 52.91], [-0.7, 8.59, 51.25], [-0.28, 0.75, 49.6], [-0.65, 8.58, 46.27], [-0.24, 0.73, 44.61], [-0.65, 8.58, 42.95], [-0.25, 0.73, 39.67], [-0.66, 8.58, 38.01], [-0.25, 0.73, 36.35], [-0.62, 8.55, 33.05], [-0.21, 0.7, 31.39], [-0.62, 8.55, 29.73], [-5.22, 3.7, 52.91], [-6.78, 2.69, 51.25], [-5.21, 3.7, 49.6], [-6.74, 2.68, 46.27], [-5.17, 3.68, 44.61], [-6.74, 2.68, 42.95], [-5.18, 3.68, 39.67], [-6.75, 2.67, 38.01], [-5.18, 3.68, 36.35], [-6.7, 2.65, 33.05], [-5.14, 3.65, 31.39], [-6.7, 2.65, 29.73], [-6.66, 0.75, 52.91], [-7.07, 8.59, 51.25], [-6.66, 0.75, 49.6], [-7.03, 8.58, 46.27], [-6.62, 0.73, 44.61], [-7.03, 8.58, 42.95], [-6.63, 0.73, 39.67], [-7.04, 8.58, 38.01], [-6.63, 0.73, 36.35], [-7.0, 8.55, 33.05], [-6.59, 0.7, 31.39], [-7.0, 8.55, 29.73]], "relaxed_positions_A": [[-3.95, 8.49, 7.81], [-3.62, 6.48, 7.6], [-1.78, 1.02, 7.57], [0.56, 6.06, 9.03], [0.13, 7.51, 9.53], [-0.65, 5.18, 8.9], [-2.41, 1.52, 8.93], [-2.67, 3.0, 8.93], [-3.77, 0.69, 9.01], [-3.22, 5.6, 10.04], [-1.58, 1.17, 10.15], [-3.68, 8.84, 10.93], [-1.79, 4.24, 10.49], [-1.94, 7.79, 11.23], [-0.09, 3.3, 11.16], [-1.3, 7.24, 12.49], [-1.28, 5.69, 12.42], [0.18, 7.78, 12.53], [-4.24, 2.88, 12.47], [-4.22, 1.3, 12.49], [-2.77, 3.41, 12.43], [-1.93, 7.71, 13.77], [-0.12, 3.29, 13.77], [-4.78, 0.0, 14.18], [-1.81, 4.43, 14.18], [-3.51, 5.56, 14.58], [-1.7, 1.14, 14.58], [0.62, 6.0, 15.88], [0.57, 7.56, 15.88], [-0.84, 5.45, 15.88], [-2.35, 1.58, 15.88], [-2.39, 3.14, 15.88], [-3.81, 1.02, 15.88], [-3.51, 5.56, 17.17], [-1.7, 1.14, 17.17], [-4.78, 0.0, 17.57], [-1.81, 4.43, 17.57], [-1.93, 7.71, 17.98], [-0.12, 3.29, 17.98], [-1.28, 7.28, 19.27], [-1.23, 5.71, 19.27], [0.18, 7.83, 19.27], [-4.25, 2.85, 19.27], [-4.2, 1.29, 19.27], [-2.78, 3.4, 19.27], [-1.93, 7.71, 20.56], [-0.12, 3.29, 20.56], [-4.78, 0.0, 20.96], [-1.81, 4.43, 20.96], [-3.51, 5.56, 21.37], [-1.7, 1.14, 21.37], [0.66, 6.05, 22.66], [0.57, 7.6, 22.69], [-0.81, 5.46, 22.63], [-2.41, 1.58, 22.62], [-2.42, 3.15, 22.59], [-3.88, 1.07, 22.63], [-3.41, 5.55, 23.96], [-1.83, 1.2, 23.97], [-4.84, 0.3, 24.55], [-1.59, 4.31, 24.21], [-2.12, 7.81, 24.61], [0.03, 3.08, 24.62], [-1.36, 7.32, 25.82], [-0.76, 5.89, 25.52], [-0.15, 8.16, 26.2], [-4.13, 2.97, 25.95], [-4.07, 1.47, 26.21], [-2.71, 3.69, 25.86], [-2.37, 7.03, 26.98], [-0.1, 3.74, 27.1], [-3.81, 5.68, 26.31], [0.84, 8.49, 7.81], [-8.41, 6.48, 7.6], [-6.56, 1.02, 7.57], [-4.23, 6.06, 9.03], [-4.65, 7.51, 9.53], [-5.43, 5.18, 8.9], [-7.2, 1.52, 8.93], [-7.46, 3.0, 8.93], [-8.55, 0.69, 9.01], [-8.0, 5.6, 10.04], [-6.36, 1.17, 10.15], [1.1, 8.84, 10.93], [-6.57, 4.24, 10.49], [-6.72, 7.79, 11.23], [-4.88, 3.3, 11.16], [-6.08, 7.24, 12.49], [-6.06, 5.69, 12.42], [-4.6, 7.78, 12.53], [-9.02, 2.88, 12.47], [-9.0, 1.3, 12.49], [-7.56, 3.41, 12.43], [-6.72, 7.71, 13.77], [-4.9, 3.29, 13.77], [0.0, 0.0, 14.18], [-6.6, 4.43, 14.18], [-8.29, 5.56, 14.58], [-6.48, 1.14, 14.58], [-4.16, 6.0, 15.88], [-4.21, 7.56, 15.88], [-5.63, 5.45, 15.88], [-7.13, 1.58, 15.88], [-7.18, 3.14, 15.88], [-8.6, 1.02, 15.88], [-8.29, 5.56, 17.17], [-6.48, 1.14, 17.17], [0.0, 0.0, 17.57], [-6.6, 4.43, 17.57], [-6.72, 7.71, 17.98], [-4.9, 3.29, 17.98], [-6.06, 7.28, 19.27], [-6.02, 5.71, 19.27], [-4.6, 7.83, 19.27], [-9.03, 2.85, 19.27], [-8.99, 1.29, 19.27], [-7.57, 3.4, 19.27], [-6.72, 7.71, 20.56], [-4.9, 3.29, 20.56], [0.0, 0.0, 20.96], [-6.6, 4.43, 20.96], [-8.29, 5.56, 21.37], [-6.48, 1.14, 21.37], [-4.14, 6.03, 22.67], [-4.21, 7.58, 22.7], [-5.58, 5.42, 22.65], [-7.2, 1.57, 22.62], [-7.24, 3.14, 22.57], [-8.66, 1.04, 22.64], [-8.22, 5.54, 23.93], [-6.58, 1.21, 23.97], [-0.09, 0.33, 24.59], [-6.54, 4.27, 24.22], [-6.94, 7.87, 24.6], [-4.82, 3.17, 24.6], [-6.22, 7.28, 25.77], [-5.72, 5.84, 25.41], [-4.89, 7.98, 26.11], [-8.92, 2.92, 26.02], [-8.79, 1.43, 26.26], [-7.55, 3.73, 26.01], [-7.16, 7.05, 26.98], [-4.75, 3.87, 27.06], [-8.62, 5.58, 26.8], [-3.7, 6.63, 52.74], [-5.26, 5.62, 51.09], [-3.7, 6.63, 49.43], [-5.22, 5.61, 46.11], [-3.65, 6.62, 44.44], [-5.22, 5.61, 42.78], [-3.67, 6.62, 39.5], [-5.23, 5.61, 37.84], [-3.67, 6.61, 36.18], [-5.31, 5.52, 32.9], [-3.73, 6.53, 31.26], [-5.29, 5.54, 29.59], [-0.51, 6.63, 52.74], [-2.07, 5.62, 51.09], [-0.51, 6.63, 49.43], [-2.03, 5.61, 46.11], [-0.47, 6.62, 44.44], [-2.03, 5.61, 42.78], [-0.48, 6.62, 39.5], [-2.04, 5.61, 37.84], [-0.48, 6.61, 36.18], [-2.12, 5.51, 32.92], [-0.57, 6.53, 31.25], [-2.12, 5.47, 29.62], [-1.96, 3.68, 52.74], [-3.52, 2.67, 51.09], [-1.96, 3.68, 49.43], [-3.48, 2.66, 46.11], [-1.91, 3.67, 44.44], [-3.48, 2.66, 42.78], [-1.92, 3.67, 39.5], [-3.49, 2.66, 37.84], [-1.92, 3.66, 36.18], [-3.57, 2.56, 32.93], [-1.99, 3.55, 31.28], [-3.54, 2.55, 29.61], [-3.41, 0.73, 52.74], [-3.81, 8.57, 51.09], [-3.4, 0.73, 49.43], [-3.77, 8.56, 46.11], [-3.36, 0.72, 44.44], [-3.77, 8.56, 42.78], [-3.37, 0.71, 39.5], [-3.78, 8.56, 37.84], [-3.37, 0.71, 36.18], [-3.85, 8.46, 32.92], [-3.44, 0.62, 31.27], [-3.85, 8.48, 29.6], [-6.89, 6.63, 52.74], [-8.45, 5.62, 51.09], [-6.89, 6.63, 49.43], [-8.41, 5.61, 46.11], [-6.84, 6.62, 44.44], [-8.41, 5.61, 42.78], [-6.85, 6.62, 39.5], [-8.42, 5.61, 37.84], [-6.85, 6.61, 36.18], [-8.49, 5.51, 32.88], [-6.92, 6.55, 31.23], [-8.5, 5.52, 29.6], [-8.34, 3.68, 52.74], [-0.33, 2.67, 51.09], [-8.33, 3.68, 49.43], [-0.29, 2.66, 46.11], [-8.29, 3.67, 44.44], [-0.29, 2.66, 42.78], [-8.3, 3.67, 39.5], [-0.3, 2.66, 37.84], [-8.3, 3.66, 36.18], [-0.36, 2.56, 32.94], [-8.37, 3.54, 31.24], [-0.39, 2.5, 29.64], [-0.22, 0.73, 52.74], [-0.63, 8.57, 51.09], [-0.21, 0.73, 49.43], [-0.58, 8.56, 46.11], [-0.17, 0.72, 44.44], [-0.58, 8.56, 42.78], [-0.18, 0.71, 39.5], [-0.59, 8.56, 37.84], [-0.18, 0.71, 36.18], [-0.67, 8.45, 32.94], [-0.25, 0.6, 31.29], [-0.67, 8.47, 29.61], [-5.15, 3.68, 52.74], [-6.71, 2.67, 51.09], [-5.14, 3.68, 49.43], [-6.67, 2.66, 46.11], [-5.1, 3.67, 44.44], [-6.67, 2.66, 42.78], [-5.11, 3.67, 39.5], [-6.68, 2.66, 37.84], [-5.11, 3.66, 36.18], [-6.74, 2.58, 32.91], [-5.18, 3.58, 31.24], [-6.74, 2.56, 29.58], [-6.6, 0.73, 52.74], [-7.0, 8.57, 51.09], [-6.59, 0.73, 49.43], [-6.96, 8.56, 46.11], [-6.55, 0.72, 44.44], [-6.96, 8.56, 42.78], [-6.56, 0.71, 39.5], [-6.97, 8.56, 37.84], [-6.56, 0.71, 36.18], [-7.02, 8.46, 32.93], [-6.62, 0.63, 31.26], [-7.04, 8.5, 29.6]], "largest_force_eV_per_A": 0.172}, "notes_on_the_results": {"warnings": ["InPO₄'s bare levels, and so the dipole, are those of its partly filled plane, and may be far from a real surface's. So may the line-up, where the crystals hardly bond.", "The joined cell has rearranged, moving an atom of In in InPO₄ by 2.8 Å, and another search could end elsewhere.", "Alone, the slab of InPO₄ has rearranged, moving an atom of In by 2.9 Å. Its bare levels are that slab's, and the work is measured against it.", "The comparison with measurements had each search's own bare slabs and joined cell, so it doesn't test a work that is found this way."]}, "run_times": ["structure search with the learned potential PET-MAD and D3 (252 atoms): 960 s on 16 vCPUs (AMD EPYC).", "r²SCAN+rVV10 potentials and edges of a bulk crystal in our DFT code, 2 runs (6 to 12 atoms): 5 to 8 s each on 16 vCPUs (AMD EPYC).", "HSE06 band edges of a bulk crystal in our DFT code, 2 runs (6 to 12 atoms): 9 to 18 s each on 16 vCPUs (AMD EPYC).", "r²SCAN+rVV10 relaxation of a slab in our DFT code, 3 runs (108 to 252 atoms): 158 to 2,070 s each on 16 vCPUs (Intel Xeon).", "r²SCAN+rVV10 single point of a slab in our DFT code, 3 runs (108 to 252 atoms): 97 to 552 s each on 16 vCPUs (AMD EPYC, Intel Xeon).", "r²SCAN+rVV10 single point of the table's slab in our DFT code (144 atoms): 127 s on 16 vCPUs (Intel Xeon).", "r²SCAN+rVV10 single point of a slab in our DFT code, 2 runs (252 atoms): 284 to 322 s each on 32 vCPUs (Intel Xeon).", "r²SCAN+rVV10 single point of a slab in our DFT code, 2 runs (108 to 144 atoms): 60 to 139 s each on 16 vCPUs (AMD EPYC, Intel Xeon).", "potentials and band edges of a bulk crystal in our DFT code, in r²SCAN+rVV10, 2 runs (6 to 12 atoms): 5 to 10 s each on 16 vCPUs (AMD EPYC, Intel Xeon).", "search of a film's placings with the learned potential PET-MAD and D3 (252 atoms): 159 s on 16 vCPUs (AMD EPYC).", "r²SCAN+rVV10 relaxation of a slab in our DFT code (252 atoms): 2,591 s on 32 vCPUs (Intel Xeon).", "HSE06 band edges of InPO₄, at listed points and over the zone, in our DFT code (12 atoms): 13 s on 16 vCPUs (AMD EPYC).", "HSE06 band edges of MoSe₂, at listed points and over the zone, in our DFT code (6 atoms): 13 s on 16 vCPUs (AMD EPYC)."]}